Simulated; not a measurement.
{"formula": "CaY2IrO6", "space_group": "P2_1/c", "property": "orbital make-up of the electronic states", "method": {"name": "r²SCAN, with Löwdin's projections of the states", "program": "our DFT code", "known_error": "In our tests on 61 crystals, our DFT code and VASP agreed within 0.05 eV on a centre and 1 point on a share nine times in ten, but another choice of orbitals often changes a share by 10 to 60% of itself, and typically moves a centre by 0.1 eV, or by 0.3 for an early metal's d and 0.7 for a metal's p."}, "notes": ["Our DFT code projects the states on free atoms' orbitals, made orthogonal by Löwdin's method, and our own script averages over energy, so counts and shares are approximate.", "A shell's centre is the mean energy of the middle 80% of its filled states, over all its element's atoms, and its marks are the means around their 10% and 90% points. Its count includes its share of the bonds, so a formally empty shell has one too.", "What a shell has below the lowest energy that is counted, as in the 2s bands of N, O and F, is left out, so its count can be short.", "Energies are from the valence-band top, and states are counted down to −12 eV. A shell may have gaps between its marks, so its centre is a mean and needn't be a level. Weight in a distant band can pull a mark far out, and the centre too.", "The shares of the highest filled and the lowest empty state are means over any states that are degenerate with them. Those within 0.3 eV can differ, since a flatter band nearby can outweigh that state.", "The rest of the states lies in shells that aren't named, such as most elements' outer s, or in no orbital, as between the atoms. Most metals' empty p shells aren't projected on, so their neighbours' counts and shares take in part of that weight.", "The empty d shell of Ca is projected on for the shares, and not for the counts.", "The d shells of Ca and Y are wide enough to take in part of the neighbours' states, so their weight in the filled states can be too high.", "These states are calculated without spin–orbit coupling, which would split Ir 5d, and could mix or swap the make-up of the band edges.", "The remaining notes are on the crystal's structure and ground state.", "The ground state's band edges weren't searched for again with spin–orbit coupling, so its gap with that may be too wide. The ground state's two gaps alone don't show whether spin–orbit coupling has inverted the bands.", "With spin–orbit coupling a gap in r²SCAN is usually too narrow, unless the bands are inverted, so it needn't be nearer the real one than the gap without.", "The magnetic orders were compared without spin–orbit coupling, which is strong on Ir, and can change which is lowest.", "r²SCAN can choose the wrong magnetic order, or give one to a crystal that really has none."], "caution": "The crystal's structure or ground state is in some doubt; see the notes after the results.", "structure": {"cell": {"a": 5.459, "b": 5.807, "c": 9.692, "beta": 124.71}, "sites": [["Y", "4e", 0.2271, 0.0668, 0.7453], ["Ca", "2a", 0, 0, 0], ["Ir", "2d", 0.5, 0, 0.5], ["O", "4e", 0.1382, 0.1735, 0.4419], ["O", "4e", 0.259, 0.7077, 0.4232], ["O", "4e", 0.4094, 0.0745, 0.2667]], "relaxed_in": "r²SCAN", "starting_structure": "a guess, made by putting other elements into a known structure and scaling its cell"}, "values": {"filled_shells": {"Y 4d": {"electrons_per_atom": 1.2, "centre_eV": -4.3, "lower_mark_eV": -6.2, "upper_mark_eV": -2.2}, "Ir 5d": {"electrons_per_atom": 6.7, "centre_eV": -3.53, "lower_mark_eV": -6.4, "upper_mark_eV": -0.3}, "O 2p": {"electrons_per_atom": 5.0, "centre_eV": -3.88, "lower_mark_eV": -6.1, "upper_mark_eV": -2.0}}, "shares_within_0.3_eV_of_the_valence_band_top_percent": {"Ir 5d": 57, "O 2p": 37, "Y 4d": 2, "Ca 3d": 1, "the rest": 2}, "shares_within_0.3_eV_of_the_conduction_band_bottom_percent": {"Ir 5d": 65, "O 2p": 28, "Y 4d": 4, "Ca 3d": 1, "the rest": 2}, "shares_of_the_highest_filled_state_percent": {"Ir 5d": 55, "O 2p": 41, "Y 4d": 1, "the rest": 2}, "shares_of_the_lowest_empty_state_percent": {"Ir 5d": 65, "O 2p": 27, "Y 4d": 4, "Ca 3d": 3, "the rest": 2}}, "ground_state": {"method": "r²SCAN", "program": "our DFT code", "energy_above_hull_meV_per_atom": 95, "magnetic_order": "antiferromagnetic", "kind_of_order_is_decided_in_this_method": false}, "notes_on_the_results": {"notes": ["The remaining notes are on the crystal's structure and ground state.", "The crystal's relaxation moved far from the starting structure.", "The magnetic order is undecided, since the lowest states are too close to rank with confidence.", "The gap depends on the order: in r²SCAN and on the same k-points, another state, with a net moment of 1.0 μB per formula unit, has a gap that is 0.19 eV narrower.", "Without a U, the gap in r²SCAN of a compound with moments on an open d shell can be several times too narrow.", "Spin–orbit coupling takes the ground state's largest spin moment from 0.48 to 0.17 μB."]}, "run_times": {"this_property": ["Our DFT code, r²SCAN single point with density of states, 2 runs (40 atoms, 4×4×4 k-mesh, 7×7×7 k-mesh for the density of states, spin-polarised): 4.0 to 4.1 min each on 16 vCPUs (AMD EPYC).", "Of these, the runs added for the analysis of the shells (methods run: r²SCAN) used 63 vCPU-minutes.", "Of these, the runs added for the analysis of the band edges (methods run: r²SCAN) used 66 vCPU-minutes.", "A calculation may also rest on runs that weren't added for it."]}}